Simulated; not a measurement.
{"series": "Reactions with SiH2I2 in the gas: exchange of ligands, by its Si–I, at a precursor's H", "what_changes": "the precursor, which may be a fragment of one or the product of its earlier exchanges, and may never have been made", "about": "These values are gathered from the members' own records, and the series may have further members that aren't given here. A pair of members is compared in the methods that have both. The methods disagree on it if two put it in opposite orders, each by more than any stated margin, and it's otherwise too close to tell if one is within that margin. Signs are counted likewise. A percentage is null where the mean size is within the margin. Agreement between methods doesn't show that they're right.", "quantities": [{"quantity": "the reaction's enthalpy at 298 K, in kJ/mol", "methods_and_checks": ["Single points in def2-TZVPD in PySCF, on ωB97X-D3(BJ) structures (or in a few cases ωB97X-V's) that the learned potential OrbMol-v2 proposed, with harmonic thermal terms. Each is one reaction of free molecules in the gas, which was listed by rule, and the pair may react faster in another way. Against measurements on small molecules, ωB97M-V missed three of our five marks. Its reaction enthalpies are off by 7 kJ/mol on average (8%) in 27 cases with no transition metal, which passed, and by 20 (24%) in 14 with one, which missed. Its 16 rates of abstraction are off threefold on average, which passed. Its 12 other rates are off twentyfold, and their changes between like cases by 106%, which missed. The worst are its only two of transition metals: Ti(NMe2)4 with NH3 is ten million times too slow, for no known reason, and Fe(CO)4 with H2, which changes spin, 20,000 times too fast. Its 20 activation energies are off by 7 kJ/mol (42%), which missed. In that order CCSD(T), which lacks that Ti case, is off by 6%, 16%, elevenfold, eightfold and 21%. Four more cases have no calculated rate. Nearly all the rates are of silanes and germanes, and none is of Mo, W, Ru, Rh or Ir, nor of an exchange between centres, a silylation, an addition to an oxo or a transfer of O."], "members": [{"member": "AlH(CH3)2 + SiH2I2 → Al(CH3)2I + SiH3I", "note": "Its own record has doubts.", "ωB97M-V": -84.1, "PW6B95-D3(BJ)": -82.5, "PBE0-D3(BJ)": -82.9, "r²SCAN-D4": -85.4}, {"member": "GeH4 + SiH2I2 → GeH3I + SiH3I", "ωB97M-V": 0.6, "PW6B95-D3(BJ)": 1.3, "PBE0-D3(BJ)": 2.3, "r²SCAN-D4": 2.7}, {"member": "MoH2Cp2 + SiH2I2 → MoHCp2I + SiH3I (Cp is cyclopentadienyl, C5H5)", "note": "Its own record has doubts.", "ωB97M-V": -11.5, "PW6B95-D3(BJ)": -15.9, "PBE0-D3(BJ)": -9.5, "r²SCAN-D4": -5.4}, {"member": "SiH2Cl2 + SiH2I2 → SiHCl2I + SiH3I", "ωB97M-V": 0.6, "PW6B95-D3(BJ)": 1.6, "PBE0-D3(BJ)": 1.3, "r²SCAN-D4": 0.6}, {"member": "SiH2I2 + SiH2I2 → SiHI3 + SiH3I", "ωB97M-V": 1.1, "PW6B95-D3(BJ)": -0.1, "PBE0-D3(BJ)": 0.8, "r²SCAN-D4": 1.7}, {"member": "SiHCl3 + SiH2I2 → SiCl3I + SiH3I", "ωB97M-V": 7.6, "PW6B95-D3(BJ)": 8.8, "PBE0-D3(BJ)": 8.7, "r²SCAN-D4": 8.8}, {"member": "WH2Cp2 + SiH2I2 → WHCp2I + SiH3I (Cp is cyclopentadienyl, C5H5)", "note": "Its own record has doubts.", "ωB97M-V": -12.1, "PW6B95-D3(BJ)": -14.5, "PBE0-D3(BJ)": -8.8, "r²SCAN-D4": -3.9}], "agreement": {"margin": 4.0, "all methods": {"on_each_member's_sign": {"agree": 3, "disagree": 0, "too_close_to_tell": 4}, "on_each_pair's_order": {"agree": 17, "disagree": 0, "too_close_to_tell": 4}}, "PW6B95-D3(BJ) against ωB97M-V": {"on_each_member's_sign": {"agree": 4, "disagree": 0, "too_close_to_tell": 3}, "on_each_pair's_order": {"agree": 17, "disagree": 0, "too_close_to_tell": 4}, "mean_difference": -0.5, "mean_absolute_difference_as_percent_of_the_mean_size": 10.6, "mean_absolute_difference_in_changes_between_members_as_percent_of_their_mean_size": 8.7}, "PBE0-D3(BJ) against ωB97M-V": {"on_each_member's_sign": {"agree": 4, "disagree": 0, "too_close_to_tell": 3}, "on_each_pair's_order": {"agree": 17, "disagree": 0, "too_close_to_tell": 4}, "mean_difference": 1.39, "mean_absolute_difference_as_percent_of_the_mean_size": 8.8, "mean_absolute_difference_in_changes_between_members_as_percent_of_their_mean_size": 4.5}, "r²SCAN-D4 against ωB97M-V": {"on_each_member's_sign": {"agree": 3, "disagree": 0, "too_close_to_tell": 4}, "on_each_pair's_order": {"agree": 17, "disagree": 0, "too_close_to_tell": 4}, "mean_difference": 2.41, "mean_absolute_difference_as_percent_of_the_mean_size": 16.6, "mean_absolute_difference_in_changes_between_members_as_percent_of_their_mean_size": 13.5}}}, {"quantity": "the enthalpy of the fastest path's highest saddle over the free reactants at 298 K, in kJ/mol", "methods_and_checks": ["Single points in def2-TZVPD in PySCF, on ωB97X-D3(BJ) structures (or in a few cases ωB97X-V's) that the learned potential OrbMol-v2 proposed, with harmonic thermal terms. Each is one reaction of free molecules in the gas, which was listed by rule, and the pair may react faster in another way. Against measurements on small molecules, ωB97M-V missed three of our five marks. Its reaction enthalpies are off by 7 kJ/mol on average (8%) in 27 cases with no transition metal, which passed, and by 20 (24%) in 14 with one, which missed. Its 16 rates of abstraction are off threefold on average, which passed. Its 12 other rates are off twentyfold, and their changes between like cases by 106%, which missed. The worst are its only two of transition metals: Ti(NMe2)4 with NH3 is ten million times too slow, for no known reason, and Fe(CO)4 with H2, which changes spin, 20,000 times too fast. Its 20 activation energies are off by 7 kJ/mol (42%), which missed. In that order CCSD(T), which lacks that Ti case, is off by 6%, 16%, elevenfold, eightfold and 21%. Four more cases have no calculated rate. Nearly all the rates are of silanes and germanes, and none is of Mo, W, Ru, Rh or Ir, nor of an exchange between centres, a silylation, an addition to an oxo or a transfer of O."], "members": [{"member": "AlH(CH3)2 + SiH2I2 → Al(CH3)2I + SiH3I", "note": "Its own record has doubts.", "ωB97M-V": -0.9, "PW6B95-D3(BJ)": -15.6, "PBE0-D3(BJ)": -18.3, "r²SCAN-D4": -15.3}, {"member": "GeH4 + SiH2I2 → GeH3I + SiH3I", "ωB97M-V": 175.5, "PW6B95-D3(BJ)": 163.2, "PBE0-D3(BJ)": 158.9, "r²SCAN-D4": 164.2}, {"member": "MoH2Cp2 + SiH2I2 → MoHCp2I + SiH3I (Cp is cyclopentadienyl, C5H5)", "note": "Its own record has doubts.", "ωB97M-V": 91.7, "PW6B95-D3(BJ)": 76.7, "PBE0-D3(BJ)": 83.2, "r²SCAN-D4": 89.7}, {"member": "SiH2Cl2 + SiH2I2 → SiHCl2I + SiH3I", "ωB97M-V": 173.2, "PW6B95-D3(BJ)": 157.6, "PBE0-D3(BJ)": 152.6, "r²SCAN-D4": 158.2}, {"member": "SiH2I2 + SiH2I2 → SiHI3 + SiH3I", "ωB97M-V": 169.5, "PW6B95-D3(BJ)": 147.7, "PBE0-D3(BJ)": 145.0, "r²SCAN-D4": 154.9}, {"member": "SiHCl3 + SiH2I2 → SiCl3I + SiH3I", "ωB97M-V": 199.9, "PW6B95-D3(BJ)": 180.7, "PBE0-D3(BJ)": 175.9, "r²SCAN-D4": 182.0}, {"member": "WH2Cp2 + SiH2I2 → WHCp2I + SiH3I (Cp is cyclopentadienyl, C5H5)", "note": "Its own record has doubts.", "ωB97M-V": 103.4, "PW6B95-D3(BJ)": 89.2, "PBE0-D3(BJ)": 95.0, "r²SCAN-D4": 101.8}], "agreement": {"margin": 4.0, "all methods": {"on_each_member's_sign": {"agree": 6, "disagree": 0, "too_close_to_tell": 1}, "on_each_pair's_order": {"agree": 19, "disagree": 0, "too_close_to_tell": 2}}, "PW6B95-D3(BJ) against ωB97M-V": {"on_each_member's_sign": {"agree": 6, "disagree": 0, "too_close_to_tell": 1}, "on_each_pair's_order": {"agree": 19, "disagree": 0, "too_close_to_tell": 2}, "mean_difference": -16.1, "mean_absolute_difference_as_percent_of_the_mean_size": 12.3, "mean_absolute_difference_in_changes_between_members_as_percent_of_their_mean_size": 4.7}, "PBE0-D3(BJ) against ωB97M-V": {"on_each_member's_sign": {"agree": 6, "disagree": 0, "too_close_to_tell": 1}, "on_each_pair's_order": {"agree": 19, "disagree": 0, "too_close_to_tell": 2}, "mean_difference": -17.1, "mean_absolute_difference_as_percent_of_the_mean_size": 13.1, "mean_absolute_difference_in_changes_between_members_as_percent_of_their_mean_size": 9.9}, "r²SCAN-D4 against ωB97M-V": {"on_each_member's_sign": {"agree": 6, "disagree": 0, "too_close_to_tell": 1}, "on_each_pair's_order": {"agree": 19, "disagree": 0, "too_close_to_tell": 2}, "mean_difference": -11.0, "mean_absolute_difference_as_percent_of_the_mean_size": 8.4, "mean_absolute_difference_in_changes_between_members_as_percent_of_their_mean_size": 9.3}}}]}